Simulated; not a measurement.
{"formula": "SrY2Ge2", "space_group": "P4/mbm", "property": "Bader charges", "method": {"name": "r²SCAN, with Bader's analysis of the density", "program": "our DFT code", "known_error": "In our tests on over 100 crystals, our DFT code's and VASP's mean charges of an element differed by 0.01 e in the median, and by about 0.3 e at most, in perchlorates, where our DFT code's match a calculation with all the electrons."}, "notes": ["A Bader charge is not an oxidation state: in a salt it's usually smaller, and in an alloy it also counts how the atoms share the space.", "Our own script averages the atoms' charges, and gives any maximum of the density on a bond between two like atoms of a non-metal or metalloid to those atoms.", "Electrons between the atoms, as in an electride, count as an atom's unless the density has a maximum there."], "structure": {"cell": {"a": 7.794, "c": 4.337}, "sites": [["Y", "4g", 0.1746, 0.6746, 0], ["Sr", "2b", 0, 0, 0.5], ["Ge", "4h", 0.3846, 0.8846, 0.5]], "relaxed_in": "r²SCAN", "starting_structure": "a guess, made by putting other elements into a known structure and scaling its cell"}, "values": {"mean_charges_e": {"Sr": 1.13, "Y": 1.28, "Ge": -1.8}, "mean_basin_volumes_Å3": {"Y": 22.0, "Sr": 19.9, "Ge": 33.4}, "electrons_outside_the_atoms_per_formula_unit": 0.07}, "ground_state": {"method": "r²SCAN", "program": "our DFT code", "energy_above_hull_meV_per_atom": 223, "magnetic_order": "none"}, "notes_on_the_results": {"notes": ["The density has maxima away from the nuclei, whose 0.07 electrons per formula unit belong to no atom."]}, "run_times": {"this_property": ["Our DFT code, r²SCAN single point with Bader charges (10 atoms, 350 k-points): 30 s on 4 vCPUs (AMD EPYC)."]}}